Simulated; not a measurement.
{"series": "Adsorption of the compounds MH4 on hydroxylated monoclinic HfO₂(-111), with 2.3 terminal OH and 2.3 bridging OH per nm²", "what_changes": "the central atom M", "about": "These values are gathered from the members' own records, and the series may have further members that aren't given here. A pair of members is compared in the methods that have both. The methods disagree on it if two put it in opposite orders, each by more than any stated margin, and it's otherwise too close to tell if one is within that margin. Signs are counted likewise. A percentage is null where the mean size is within the margin. Agreement between methods doesn't show that they're right.", "quantities": [{"quantity": "adsorption energy, in eV", "methods_and_checks": ["Plane-wave PAW DFT, with one adsorbate in a periodic slab's cell. A learned potential proposed the poses, r²SCAN+rVV10 relaxed the best, and the other functionals took its lowest structure, which they relaxed again on metals and left as it was elsewhere, so another form may be lower in them. Each value is for the lowest structure found in which the adsorbate stays whole, counted from the clean slab and the free adsorbate, and is negative for binding. A member that reacted in every start, or in effect in its lowest structure, is missing. Reactions weren't searched for and no barrier was calculated, so a member with no remark on a lower product may be only metastable too. Members can also differ in their cell, as each one's coverage shows, and unlike surfaces in their slab's thickness and in how fully they're ended."], "members": [{"member": "CH4", "note": "0.8 per nm²; C partly bonded to the surface's Hf at 3.14 Å; its class is unchecked against measurements", "r²SCAN+rVV10": -0.3, "rev-vdW-DF2": -0.21, "RPBE-D3": -0.25, "HSE06-D3": -0.31, "ωB97M-V": -0.31}, {"member": "SiH4", "note": "0.8 per nm²; Si bonded to the surface's O at 1.71 Å; its class is unchecked against measurements", "r²SCAN+rVV10": -0.57, "rev-vdW-DF2": -0.28, "RPBE-D3": -0.11, "HSE06-D3": -0.71, "ωB97M-V": -0.48}, {"member": "GeH4", "note": "0.8 per nm²; H partly bonded to the surface's Hf at 2.36 Å; its class is unchecked against measurements", "r²SCAN+rVV10": -0.47, "rev-vdW-DF2": -0.36, "RPBE-D3": -0.38, "HSE06-D3": -0.53, "ωB97M-V": -0.5}], "agreement": {"margin": 0.05, "all methods": {"on_each_member's_sign": {"agree": 3, "disagree": 0}, "on_each_pair's_order": {"agree": 1, "disagree": 2}}, "rev-vdW-DF2 against r²SCAN+rVV10": {"on_each_member's_sign": {"agree": 3, "disagree": 0}, "on_each_pair's_order": {"agree": 2, "disagree": 1}, "mean_difference": 0.163, "mean_absolute_difference_as_percent_of_the_mean_size": 36.6, "mean_absolute_difference_in_changes_between_members_as_percent_of_their_mean_size": 74.1}, "RPBE-D3 against r²SCAN+rVV10": {"on_each_member's_sign": {"agree": 3, "disagree": 0}, "on_each_pair's_order": {"agree": 1, "disagree": 2}, "mean_difference": 0.2, "mean_absolute_difference_as_percent_of_the_mean_size": 44.8, "mean_absolute_difference_in_changes_between_members_as_percent_of_their_mean_size": 151.9}, "HSE06-D3 against r²SCAN+rVV10": {"on_each_member's_sign": {"agree": 3, "disagree": 0}, "on_each_pair's_order": {"agree": 3, "disagree": 0}, "mean_difference": -0.07, "mean_absolute_difference_as_percent_of_the_mean_size": 15.7, "mean_absolute_difference_in_changes_between_members_as_percent_of_their_mean_size": 48.1}, "ωB97M-V against r²SCAN+rVV10": {"on_each_member's_sign": {"agree": 3, "disagree": 0}, "on_each_pair's_order": {"agree": 2, "disagree": 0, "too_close_to_tell": 1}, "mean_difference": 0.0167, "mean_absolute_difference_as_percent_of_the_mean_size": 9.7, "mean_absolute_difference_in_changes_between_members_as_percent_of_their_mean_size": 44.4}}}]}